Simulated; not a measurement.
{"formula": "Rb3Ag(PO4)2", "space_group": "P-1", "property": "effective masses", "method": {"name": "r²SCAN without spin–orbit coupling or phonons, as the bare bands' conductivity masses, averaged over each edge's carriers at 300 K", "program": "The DFT code and BoltzTraP2 26.3.1"}, "notes": ["A carrier's mass is the harmonic mean over directions.", "The distance to the next band is the least at one k-point, among the states within 0.1 eV of the edge.", "A density-of-states mass gives the effective density of states at 300 K, and can lie under the conductivity mass where a band isn't parabolic.", "Values are capped at 50 mₑ. A heavier mass is only rough, and the interpolation's noise can make it far too light.", "Coordinates of k are in the reciprocal axes of the conventional cell.", "The remaining notes are on the crystal's structure and ground state.", "In our tests on oxides and fluorides of Cu or Ag that is beyond divalent, the gap in r²SCAN was typically 45 to 65% narrower than HSE06's, which may itself be too wide."], "caution": "Some of these results are doubtful; see the notes after them.", "values": {"electron_mass_mₑ": 14, "electron_masses_by_direction_mₑ": {"at 11° from a": 7.0, "at 18° from the normal to the ab plane": 16, "at 20° from b": "over 50"}, "electron_density_of_states_mass_mₑ": 11, "effective_density_of_conduction_states_at_300_K_per_cm3": 8.8e+20, "conduction_bottom_at": "zone-boundary point k = (0.5, 0, 0)", "distance_to_the_next_conduction_band_eV": 3.95, "hole_mass_mₑ": 6.9, "hole_masses_by_direction_mₑ": {"at 5° from the normal to the ab plane": 3.4, "at 8° from a": 10, "at 9° from the normal to the ac plane": 27}, "hole_density_of_states_mass_mₑ": 7.3, "effective_density_of_valence_states_at_300_K_per_cm3": 4.9e+20, "valence_top_at": "zone-boundary point k = (0, 0, 0.5)", "distance_to_the_next_valence_band_eV": 0.11}, "structure": {"cell": {"a": 4.949, "b": 6.754, "c": 7.928, "alpha": 97.67, "beta": 89.92, "gamma": 106.52}, "sites": [["Rb", "1a", 0, 0, 0], ["Rb", "2i", 0.2977, 0.581, 0.7299], ["Ag", "1b", 0, 0, 0.5], ["P", "2i", 0.4007, 0.8141, 0.2769], ["O", "2i", 0.3102, 1.0197, 0.3336], ["O", "2i", 0.2656, 0.1167, 0.704], ["O", "2i", 0.266, 0.6477, 0.3851], ["O", "2i", 0.3465, 0.7513, 0.0863]], "relaxed_in": "r²SCAN", "starting_structure": "a guess, made by putting other elements into another crystal's structure, and relaxing or resizing it with learned potentials"}, "ground_state": {"method": "r²SCAN", "program": "dft", "energy_above_hull_meV_per_atom": 0, "magnetic_order": "none"}, "notes_on_the_results": {"notes": ["Electrons, whose edge lies at the zone-boundary point k = (0.5, 0, 0): 6.95 mₑ at 11° from a, 15.8 at 18° from the normal to the ab plane and 84 at 20° from b, with a harmonic mean of 13.7. Their density-of-states mass, with all bands and valleys, is 10.7 mₑ. At the edge's own wavevector, the next band lies 5.28 eV higher. Among the states within 0.1 eV of the edge, that vertical distance falls to about 3.95 eV.", "The gap of these bands, 1.23 eV, is well under HSE06's with spin–orbit coupling, 2.16, so their edges may be other states than the real ones, or have other shapes.", "The remaining notes are on the crystal's structure and ground state.", "The crystal's relaxation moved far from the starting structure."], "on_the_method": {"known_error": "We have no test on bands as narrow as its electrons' and holes', whose masses depend strongly on the functional, and whose real carriers often hop as small polarons."}}, "run_times": {"this_property": ["r²SCAN single point with band energies, 4 runs (14 atoms, 48 k-points): from 12 s (bands at 122 k-points) to 17 s (bands at 320 k-points) on 16 vCPUs (Intel Xeon), summing to 56 s.", "BoltzTraP2, band interpolation and Boltzmann transport (14 atoms, 5 bands, 389 irreducible k-points): 3 s on 4 vCPUs (AMD EPYC).", "Together these used 15 vCPU-minutes."]}}